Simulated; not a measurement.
{"formula": "Sc4MnZn", "space_group": "P-1", "property": "magnetic ground state among collinear orders", "method": {"name": "r²SCAN", "program": "dft", "known_error": "On metals of V to Ni other than oxides and halides in our tests, it told rightly whether a magnet has a net moment or is an antiferromagnet in 82 of 96, made strong magnets' net moments 14% too large on average, and gave moments to 13 of 22 that have no magnetic order. Its competing phases and elements may have used any of our builds. Put on one zero, their energies agreed within 0.13 meV per atom in nine of ten, but about one magnetic run in fifty ended in another state."}, "notes": ["The moments are spins alone, and a site's is that within a sphere whose radius is about 0.4 of its atom's shortest bond.", "A label such as Sc1 counts that element's sites, in the structure's order.", "Plain r²SCAN's moments in the antiferromagnetic metals that we tested were about right where the measured ones are large, but 1 to 2 μB too high where those are about 2 μB or less. Plain r²SCAN also gives moments, small or large, to many metals that have no magnetic order."], "values": {"magnetic_order": "antiferromagnetic", "kind_of_order_is_decided_in_this_method": true, "net_moment_μB_per_formula_unit": 0.0, "site_moments_μB": {"Sc1": [0.31, -0.31], "Sc3": [0.26, -0.26], "Sc4": [0.26, -0.26], "Sc2": [0.34, -0.34], "Mn": [3.71, -3.71]}, "list_of_orders": [{"order": "the ground state's order (spins opposed in none of the Mn–Mn pairs at 2.74 Å, none at 3.49 Å, none at 5.56 Å and all at 7.36 Å)", "energy_meV_per_magnetic_atom": -28}, {"order": "spins opposed in none of the Mn–Mn pairs at 2.74 Å, none at 3.49 Å, all at 5.56 Å and all at 7.36 Å", "energy_meV_per_magnetic_atom": -10.7}, {"order": "parallel spins, with some smaller moments reversed", "energy_meV_per_magnetic_atom": 0}, {"order": "spins opposed in none of the Mn–Mn pairs at 2.74 Å, none at 3.49 Å, all at 5.56 Å and none at 7.36 Å", "energy_meV_per_magnetic_atom": 7.9}, {"order": "spins opposed in all of the Mn–Mn pairs at 2.74 Å, none at 3.49 Å, none at 5.56 Å and none at 7.36 Å, with much smaller moments on Sc", "energy_meV_per_magnetic_atom": 66}]}, "structure": {"cell": {"a": 6.091, "b": 6.104, "c": 7.395, "alpha": 104.81, "beta": 96.78, "gamma": 105.14}, "sites": [["Sc", "2i", 0.0334, 0.3571, 0.3018], ["Sc", "2i", 0.1247, 0.8698, 0.317], ["Sc", "2i", 0.3013, 0.114, 0.0005], ["Sc", "2i", 0.422, 0.3718, 0.6695], ["Mn", "2i", 0.2319, 0.554, 0.9972], ["Zn", "2i", 0.4101, 0.8496, 0.6485]], "relaxed_in": "r²SCAN", "starting_structure": "a guess, made by putting other elements into a known structure and scaling its cell"}, "ground_state": {"method": "r²SCAN", "program": "dft", "energy_above_hull_meV_per_atom": 67}, "notes_on_the_results": {"notes": ["By their coarse meshes of k-points, the list's energies can be several meV off. The list's structure is the one to which the ground state's order relaxed, which favours that order. Once they have relaxed too, others can lie far closer to it.", "The crystal's relaxation began in space group C2/c with 12 atoms in the primitive cell, and didn't keep that symmetry.", "Spins are parallel out to 6.75 Å, and opposed in all of the Mn–Mn pairs at 7.36 Å and in all at 7.40 Å. The spins form alternating (001) layers, 7.0 Å apart.", "This is the lowest state found from 35 collinear starts. The list's distances and energies, per Mn, are from rougher runs with fewer k-points, on one structure close to the final one. With the two compared states relaxed and with the full k-points, this state lies 9.4 meV per Mn below parallel spins. The list leaves out further states."]}}